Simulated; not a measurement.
{"series": "Wet etching by OH⁻ with N(CH₃)₄⁺, with 3 further water molecules: Si(OH)₃ bound to SiH₃ through a bridge", "what_changes": "the bridge", "about": "These values are gathered from the members' own records, and the series may have further members that aren't given here. A pair of members is compared in the methods that have both. The methods disagree on it if two put it in opposite orders, each by more than any stated margin, and it's otherwise too close to tell if one is within that margin. Signs are counted likewise. A percentage is null where the mean size is within the margin. Agreement between methods doesn't show that they're right.", "quantities": [{"quantity": "the free-energy barrier at 25 °C, in kJ/mol, as the largest rise from the separate reactants, their complex or an intermediate", "methods_and_checks": ["Each cluster is a free molecule, whose name gives the bond that breaks after a dash, or as atoms 1 and 2 of its SMILES, and one step's rate isn't a film's etch rate. The functionals' values are def2-TZVPD single points by PySCF 2.15.1, in SMD water unless another continuum is named, on B3LYP-D4's structures, which a learned potential proposed, and with B3LYP-D4's vibrations. Any CCSD(T) is Psi4 1.11's DLPNO, with MP2's correction to the basis limit and ωB97M-V's solvation. The separate reactants are the cluster alone, and the etchant with its waters, each at 1 mol/L but for water, which is pure. Every method's barrier is along the path whose top is the lowest found by ωB97M-V, though it may start from a minimum beside that path, and every method's highest free energy is on that same path, which needn't be the lowest by the other methods. These calculations missed their check against measurements. ωB97M-V's barriers are 13 kJ/mol (17%) off on average for molecules in water, and order 49 of 53 clearly different pairs rightly, but its differences are about as far off as the measured ones are large. Against films' etch rates it's 27 kJ/mol (30%) off for Si, Ge and their compounds, and 44 (54%) too low for metals' oxides. It orders only 24 of 35 clear pairs of films rightly, and wrongly makes nitride faster than silica in dilute HF, and Ge slower than Si in H₂O₂.", "Water's own path also runs in such a bath, so a barrier above water's doesn't mean that this etchant slows the step.", "The etchant's parts start together, and the cost of bringing them together from a dilute bath is left out."], "members": [{"member": "Si(OH)₃–OSiH₃", "note": "Associative. Its zero leaves out the coming together of C₄H₁₂N⁺ and OH⁻ from a dilute bath, whose free energy is +6 kJ/mol by ωB97M-V at 1 mol/L, from three waters round each.", "ωB97M-V": 52.5, "PBE0-D3(BJ)": 59.3, "r²SCAN-D4": 53.4, "LC-ωPBE-D3(BJ)": 57.4, "ωB97M-V in C-PCM": 50.9}, {"member": "Si(OH)₃–NHSiH₃", "note": "Associative. Its zero leaves out the coming together of C₄H₁₂N⁺ and OH⁻ from a dilute bath, whose free energy is +6 kJ/mol by ωB97M-V at 1 mol/L, from three waters round each.", "ωB97M-V": 59.2, "PBE0-D3(BJ)": 62.2, "r²SCAN-D4": 55.5, "LC-ωPBE-D3(BJ)": 58.3, "ωB97M-V in C-PCM": 66.4}, {"member": "Si(OH)₃–N(SiH₃)₂", "note": "Associative. Its zero leaves out the coming together of C₄H₁₂N⁺ and OH⁻ from a dilute bath, whose free energy is +6 kJ/mol by ωB97M-V at 1 mol/L, from three waters round each.", "ωB97M-V": 61.7, "PBE0-D3(BJ)": 68.6, "r²SCAN-D4": 67.0, "LC-ωPBE-D3(BJ)": 67.7, "ωB97M-V in C-PCM": 75.8}, {"member": "Si(OH)₃–CH₂SiH₃", "note": "Associative. Its zero leaves out the coming together of C₄H₁₂N⁺ and OH⁻ from a dilute bath, whose free energy is +6 kJ/mol by ωB97M-V at 1 mol/L, from three waters round each.", "ωB97M-V": 104.4, "PBE0-D3(BJ)": 109.1, "r²SCAN-D4": 109.2, "LC-ωPBE-D3(BJ)": 116.5, "ωB97M-V in C-PCM": 102.0}], "agreement": {"margin": 4.0, "all methods": {"on_each_member's_sign": {"agree": 4, "disagree": 0}, "on_each_pair's_order": {"agree": 4, "disagree": 0, "too_close_to_tell": 2}}, "PBE0-D3(BJ) against ωB97M-V": {"on_each_member's_sign": {"agree": 4, "disagree": 0}, "on_each_pair's_order": {"agree": 4, "disagree": 0, "too_close_to_tell": 2}, "mean_difference": 5.35, "mean_absolute_difference_as_percent_of_the_mean_size": 7.7, "mean_absolute_difference_in_changes_between_members_as_percent_of_their_mean_size": 8.7}, "r²SCAN-D4 against ωB97M-V": {"on_each_member's_sign": {"agree": 4, "disagree": 0}, "on_each_pair's_order": {"agree": 4, "disagree": 0, "too_close_to_tell": 2}, "mean_difference": 1.82, "mean_absolute_difference_as_percent_of_the_mean_size": 5.3, "mean_absolute_difference_in_changes_between_members_as_percent_of_their_mean_size": 19.5}, "LC-ωPBE-D3(BJ) against ωB97M-V": {"on_each_member's_sign": {"agree": 4, "disagree": 0}, "on_each_pair's_order": {"agree": 4, "disagree": 0, "too_close_to_tell": 2}, "mean_difference": 5.52, "mean_absolute_difference_as_percent_of_the_mean_size": 8.6, "mean_absolute_difference_in_changes_between_members_as_percent_of_their_mean_size": 25.3}, "ωB97M-V in C-PCM against ωB97M-V": {"on_each_member's_sign": {"agree": 4, "disagree": 0}, "on_each_pair's_order": {"agree": 5, "disagree": 0, "too_close_to_tell": 1}, "mean_difference": 4.32, "mean_absolute_difference_as_percent_of_the_mean_size": 9.1, "mean_absolute_difference_in_changes_between_members_as_percent_of_their_mean_size": 36.9}}}, {"quantity": "the path's highest free energy above the separate reactants at 25 °C, in kJ/mol", "methods_and_checks": ["Each cluster is a free molecule, whose name gives the bond that breaks after a dash, or as atoms 1 and 2 of its SMILES, and one step's rate isn't a film's etch rate. The functionals' values are def2-TZVPD single points by PySCF 2.15.1, in SMD water unless another continuum is named, on B3LYP-D4's structures, which a learned potential proposed, and with B3LYP-D4's vibrations. Any CCSD(T) is Psi4 1.11's DLPNO, with MP2's correction to the basis limit and ωB97M-V's solvation. The separate reactants are the cluster alone, and the etchant with its waters, each at 1 mol/L but for water, which is pure. Every method's barrier is along the path whose top is the lowest found by ωB97M-V, though it may start from a minimum beside that path, and every method's highest free energy is on that same path, which needn't be the lowest by the other methods. These calculations missed their check against measurements. ωB97M-V's barriers are 13 kJ/mol (17%) off on average for molecules in water, and order 49 of 53 clearly different pairs rightly, but its differences are about as far off as the measured ones are large. Against films' etch rates it's 27 kJ/mol (30%) off for Si, Ge and their compounds, and 44 (54%) too low for metals' oxides. It orders only 24 of 35 clear pairs of films rightly, and wrongly makes nitride faster than silica in dilute HF, and Ge slower than Si in H₂O₂.", "Water's own path also runs in such a bath, so a barrier above water's doesn't mean that this etchant slows the step.", "The etchant's parts start together, and the cost of bringing them together from a dilute bath is left out."], "members": [{"member": "Si(OH)₃–OSiH₃", "ωB97M-V": 29.8, "PBE0-D3(BJ)": 34.1, "r²SCAN-D4": 26.6, "LC-ωPBE-D3(BJ)": 37.7, "ωB97M-V in C-PCM": 21.4}, {"member": "Si(OH)₃–NHSiH₃", "ωB97M-V": 39.1, "PBE0-D3(BJ)": 39.0, "r²SCAN-D4": 30.2, "LC-ωPBE-D3(BJ)": 41.7, "ωB97M-V in C-PCM": 33.2}, {"member": "Si(OH)₃–N(SiH₃)₂", "ωB97M-V": 40.8, "PBE0-D3(BJ)": 44.0, "r²SCAN-D4": 40.7, "LC-ωPBE-D3(BJ)": 50.8, "ωB97M-V in C-PCM": 39.8}, {"member": "Si(OH)₃–CH₂SiH₃", "ωB97M-V": 89.1, "PBE0-D3(BJ)": 91.2, "r²SCAN-D4": 88.2, "LC-ωPBE-D3(BJ)": 105.8, "ωB97M-V in C-PCM": 80.6}], "agreement": {"margin": 4.0, "all methods": {"on_each_member's_sign": {"agree": 4, "disagree": 0}, "on_each_pair's_order": {"agree": 4, "disagree": 0, "too_close_to_tell": 2}}, "PBE0-D3(BJ) against ωB97M-V": {"on_each_member's_sign": {"agree": 4, "disagree": 0}, "on_each_pair's_order": {"agree": 5, "disagree": 0, "too_close_to_tell": 1}, "mean_difference": 2.38, "mean_absolute_difference_as_percent_of_the_mean_size": 4.9, "mean_absolute_difference_in_changes_between_members_as_percent_of_their_mean_size": 8.0}, "r²SCAN-D4 against ωB97M-V": {"on_each_member's_sign": {"agree": 4, "disagree": 0}, "on_each_pair's_order": {"agree": 4, "disagree": 0, "too_close_to_tell": 2}, "mean_difference": -3.27, "mean_absolute_difference_as_percent_of_the_mean_size": 6.6, "mean_absolute_difference_in_changes_between_members_as_percent_of_their_mean_size": 16.0}, "LC-ωPBE-D3(BJ) against ωB97M-V": {"on_each_member's_sign": {"agree": 4, "disagree": 0}, "on_each_pair's_order": {"agree": 4, "disagree": 0, "too_close_to_tell": 2}, "mean_difference": 9.3, "mean_absolute_difference_as_percent_of_the_mean_size": 18.7, "mean_absolute_difference_in_changes_between_members_as_percent_of_their_mean_size": 24.7}, "ωB97M-V in C-PCM against ωB97M-V": {"on_each_member's_sign": {"agree": 4, "disagree": 0}, "on_each_pair's_order": {"agree": 5, "disagree": 0, "too_close_to_tell": 1}, "mean_difference": -5.95, "mean_absolute_difference_as_percent_of_the_mean_size": 12.0, "mean_absolute_difference_in_changes_between_members_as_percent_of_their_mean_size": 13.9}}}]}